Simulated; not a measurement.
{"film": "amorphous Ga–Zn oxide (Ga:Zn = 1:1)", "defect": "one H in an oxygen vacancy", "series": "Single H atoms in oxygen vacancies in amorphous Ga–Zn oxide (Ga:Zn = 1:1), from site to site", "method": "Plane-wave PAW DFT in our DFT code, at the one k-point (¼, ¼, ¼) and at the film's own fixed lattice. r²SCAN found the structures, with the middle of a smooth cutoff at 330 eV in the searches and then at 540 eV. HSE06, DD-PBE0 and HISS are single points at those structures, at 510 eV. DD-PBE0 has 1/ε∞ = 0.306 of exact exchange, by the film's calculated ε∞, and HISS is a double range-separated hybrid. An even number of electrons was relaxed without spin, and then tested for a lower magnetic state in r²SCAN, but in the hybrids only at saddles with a narrow gap. \"HSE06, relaxed\" is no single point, but has each structure converged again in HSE06. At each charge DFT relaxed starting structures about the site, and for a full shell that stayed there a learned potential proposed more. The lowest form at the site was taken, which needn't be the lowest in the cell. Where hops were searched, it then settled, step by step, into any lower minimum that it reaches with its electrons kept, either over less than 0.2 eV or, if that minimum is no hop away, by a way no higher than its lowest hop. Values are for the settled form unless they say otherwise. Only forms with the H on metal were searched, and a hydroxyl beside trapped electrons may lie lower. Further electrons count as the defect's if a metal within 4.2 Å of the H has a good share of them, so their trap may be a new bond beside it. Some starts at −1 moved metals or an O by 1 to 3 Å to make room for one, and how fast such a form arises is unknown. The learned potential followed up only the first round of those starts, and only where that gave a new or lower form. A hop moves an O or H by over 1.5 Å to another site, or changes what an H is bonded to. It keeps any trapped electrons at every minimum and saddle on its way, and in r²SCAN has a barrier back of at least 0.15 eV. Its barrier is r²SCAN's highest saddle over the start, with no zero-point energy or correction for images. Where it has several, those within 0.1 eV of that one were tested too, and some lower ones, as where its prefactor is large. Its rate adds the waiting time over any of them that lengthens the wait by a quarter or more in some method. An untested one may still be the slowest. A rate is along that one way, and counts no time in any minimum but the start. A hop's end may fall further. A single hop may be undone, so these aren't the activation energies of diffusion. Climbing-image nudged elastic bands (NEBs) ran towards the likeliest neighbouring minima. A saddle was sought at each hump, and any that converged was relaxed down both sides, until saddles, or NEBs with no hump, joined the two ends, or a few rounds had run. The lowest hops found are given, with each sort of end in turn. Rates are from harmonic transition-state theory with quantum modes and no thermal expansion, times Skodje and Truhlar's tunnelling factor for a parabolic barrier. A prefactor is one saddle's rate divided by exp(−barrier/kT), so it includes the zero-point energy, which the barrier leaves out. Every method's rate has r²SCAN's prefactor, in which any other mode within 15 cm⁻¹ of zero counts as 15. The modes are the whole cell's, at the lower cutoff. Structures and charges are r²SCAN's. In, Ga and Zn count as bonded to O within 2.65, 2.35 and 2.5 Å, and to H within 2.45, 2.2 and 2.25. A bond to O is broken or made if it passes that by 0.15 Å on both sides. Coordinates are in Å from the O, the vacant site, the H or the middle of two H.", "film's_making": "The film is modelled by 8 cubic, periodic and stoichiometric cells of 162 atoms, with no surface and no hydrogen of their own. A learned potential cooled each from a melt, at 10 K/ps from 1,900 to 700 K, at no pressure. r²SCAN relaxed the cells to zero pressure, though a cube keeps a shear stress of about 1 GPa, and aged them: it put a vacancy (neutral, and +2) or a proton at each O, or a hydride beside each metal atom, relaxed, undid that and relaxed again, and kept any form that was over 0.04 eV lower with no O–O or metal–metal bond. A wider search can still find lower ones. A sputtered or ALD film isn't made so, and its structure may differ.", "known_errors": "At 34 sites r²SCAN's search was repeated with twice the effort and another seed. Of their 50 lowest barriers, 37 stayed within 0.05 eV. The rest moved by a median of 24%, and three several-fold, mostly as the defect began in another form. At the full cutoff and with opposite finite differences, 12 hops' r²SCAN prefactors moved by 0.08 of a decade (root mean square; 20%), but the harmonic approximation itself wasn't tested. Converged again in cells eight times as large, in r²SCAN at the lower cutoff, 61 barriers moved by 0.10 eV (root mean square; 12% of their mean), and most where the defect rearranges the film widely. Nine more had saddles whose filled level lay over r²SCAN's conduction edge or within 0.3 eV of it, and at least four of those ionised. Even with their electrons kept at the defect, the nine fell by 25% on average (17% in HSE06 at those structures), and two by over 75%. At the same structures, 31 r²SCAN barriers differed in VASP by 0.05 eV (root mean square; 6%). Against the RPA at the same structures, 36 barriers of defects with H were on average 12% lower in r²SCAN, and 7 to 8% in HSE06 and DD-PBE0, while HISS's scattered by 12%. For 24 of bare vacancies, the root mean square difference was 5% in HSE06 and DD-PBE0, 10% in r²SCAN and 14% in HISS.", "lab_check": "We found no measured barrier or rate that is known to be this defect's, so these values are unchecked. Models of films' anneals and transistors' drift that were built on like calculations have missed their tests against measurements.", "cell": {"atoms": "Ga36 Zn36 O90", "side_Å": 12.7, "film's_density_g/cm³": 5.17}, "site": "cell 5, site 79 (Ga3), an O that was chosen at random, apart from its cell's others", "charges": [{"charge": "+1", "start": {"vacant_O_site_in_the_perfect_film": {"its_metals_(and_how_many_O_each_has)": "Ga at 1.88 Å (4 O), Ga at 1.88 Å (4 O), Ga at 1.97 Å (5 O)", "Bader_charge_e": -1.31, "electron's_potential_energy_over_the_mean_at_O_eV": -0.64}, "hydrogen_is": "H on metal", "hydrogen": [{"nearest_O_Å": 2.709, "its_metals": "Ga at 1.55 Å (3 O)", "Bader_charge_e": -0.39}]}, "search": "65 relaxations at neighbouring places, 48 NEBs and 66 saddles", "hops": [{"hop": "H moves among the metals", "saddles_on_the_way": 2, "H_moves_Å": [1.52], "film's_change": {"furthest_move": "O by 1.96 Å", "move_over_0.5_Å": "5 O, 3 Zn and 2 Ga", "bonds_broken": "2 Ga–O and 3 Zn–O", "bonds_made": "3 Ga–O and 5 Zn–O"}, "saddle": {"its_unstable_mode_moves_most": "O", "hydrogen": [{"nearest_O_Å": 2.647, "its_metals": "Ga at 1.57 Å (3 O)", "Bader_charge_e": -0.4}], "moving_O's_metals": "Ga at 1.77 Å (4 O), Zn at 1.89 Å (4 O)", "atoms_within_3.5_Å_of_the_moving_O_xyz": "O 0.00 0.00 0.00; Ga -0.73 -1.13 1.16; Zn 0.69 0.19 -1.75; H 1.82 -1.82 0.62; O 2.33 0.96 -0.97; Ga 2.44 0.95 0.86; O -1.38 -0.05 2.47; O -1.91 -2.23 0.20; Zn -2.31 1.86 -0.12; O 1.49 2.31 1.62; Ga -2.69 -1.35 -1.21; O 1.49 -1.64 -2.38; O -3.20 0.27 -0.59; Ga 2.36 -2.22 -0.80; O -0.02 1.01 -3.35", "imaginary_wavenumber_cm⁻¹": 123}, "end": {"hydrogen_is": "H on metal", "hydrogen": [{"nearest_O_Å": 2.463, "its_metals": "Ga at 1.56 Å (3 O)", "Bader_charge_e": -0.38}]}, "end_over_the_start_eV": {"r²SCAN": 0.52, "HSE06": 0.51, "DD-PBE0": 0.5, "HISS": 0.53, "HSE06, relaxed": 0.51}, "barrier_eV": {"r²SCAN": 0.95, "HSE06": 0.96, "DD-PBE0": 0.95, "HISS": 0.96, "HSE06, relaxed": 0.96}, "barrier's_range_across_methods": {"eV": 0.01, "percent_of_their_mean": 1}, "repeats": [{"method": "Exact exchange with RPA correlation in our DFT code, on r²SCAN's orbitals, with a screening cutoff of 200 eV and at the same k-point and structures. The program warns of so coarse a mesh, but in one InGaZnO₄ cell a 2×2×2 one moved a level and two barriers by under 0.01 eV (about 1% of a barrier).", "barrier_eV": 0.93}], "zero-point_change_eV": -0.02, "rates": {"100 °C": {"prefactor_THz": 11.0, "log10_of_the_rate_per_second": {"r²SCAN": 0.2, "HSE06": 0.1, "DD-PBE0": 0.2, "HISS": 0.1, "HSE06, relaxed": 0.0}, "range_in_decades": 0.2, "H's_rate_over_D's": 1.0}, "250 °C": {"prefactor_THz": 11.0, "log10_of_the_rate_per_second": {"r²SCAN": 3.9, "HSE06": 3.8, "DD-PBE0": 3.9, "HISS": 3.8, "HSE06, relaxed": 3.8}, "range_in_decades": 0.1, "H's_rate_over_D's": 1.0}, "400 °C": {"prefactor_THz": 11.0, "log10_of_the_rate_per_second": {"r²SCAN": 5.9, "HSE06": 5.9, "DD-PBE0": 5.9, "HISS": 5.9, "HSE06, relaxed": 5.8}, "range_in_decades": 0.1, "H's_rate_over_D's": 1.0}}}, {"hop": "from H on metal to a hydroxyl", "saddles_on_the_way": 3, "H_moves_Å": [2.38], "film's_change": {"furthest_move": "Zn by 0.71 Å", "move_over_0.5_Å": "1 Zn, 1 Ga and 1 O", "bonds_broken": "2 Zn–O", "bonds_made": "1 Zn–O"}, "saddle": {"its_unstable_mode_moves_most": "H", "hydrogen": [{"nearest_O_Å": 1.372, "next_O_Å": 2.55, "between_those_O_Å": 2.69, "nearest_O's_metals": "Ga at 1.90 Å (4 O), Ga at 1.91 Å (5 O), Zn at 2.08 Å (4 O)", "its_metals": "Ga at 1.73 Å (3 O)", "Bader_charge_e": 0.11}], "atoms_within_3.5_Å_of_the_moving_H_xyz": "H 0.00 0.00 0.00; O -0.96 -0.69 0.70; Ga -0.42 1.29 -1.07; O -1.93 0.13 -1.67; O -1.31 2.23 0.32; Ga -2.16 -1.37 -0.61; Zn -2.20 0.87 1.28; Zn 1.81 0.77 1.93; Ga -0.75 -1.40 2.46; O 1.04 -0.98 2.69; O -1.10 -2.71 -1.30; O 1.63 -1.52 -2.42; O 2.37 2.38 0.81; O -1.65 0.27 3.06", "imaginary_wavenumber_cm⁻¹": 1300}, "end": {"hydrogen_is": "a hydroxyl", "hydrogen": [{"nearest_O_Å": 0.969, "next_O_Å": 2.65, "between_those_O_Å": 2.79, "nearest_O's_metals": "Ga at 1.95 Å (4 O), Ga at 1.98 Å (5 O), Zn at 2.23 Å (4 O)", "Bader_charge_e": 0.59}], "trapped_electrons": {"of_the_highest_filled_level": "Ga with 3 O has 26% (and gains 0.84 e), Ga with 3 O has 14% (and gains 0.39 e)", "closest_of_those_metals": "Ga–Ga at 2.70 Å, against 3.21 in the perfect film"}}, "end_over_the_start_eV": {"r²SCAN": 0.76, "HSE06": 0.78, "DD-PBE0": 0.85, "HISS": 0.97, "HSE06, relaxed": 0.78}, "barrier_eV": {"r²SCAN": 1.66, "HSE06": 1.76, "DD-PBE0": 1.85, "HISS": 2.0, "HSE06, relaxed": 1.76}, "barrier's_range_across_methods": {"eV": 0.34, "percent_of_their_mean": 19}, "zero-point_change_eV": -0.08, "rates": {"100 °C": {"prefactor_THz": 2400.0, "log10_of_the_rate_per_second": {"r²SCAN": -7.0, "HSE06": -8.4, "DD-PBE0": -9.6, "HISS": -11.6, "HSE06, relaxed": -8.4}, "range_in_decades": 4.6, "H's_rate_over_D's": 4.0}, "250 °C": {"prefactor_THz": 720.0, "log10_of_the_rate_per_second": {"r²SCAN": -1.1, "HSE06": -2.1, "DD-PBE0": -3.0, "HISS": -4.4, "HSE06, relaxed": -2.1}, "range_in_decades": 3.3, "H's_rate_over_D's": 2.2}, "400 °C": {"prefactor_THz": 470.0, "log10_of_the_rate_per_second": {"r²SCAN": 2.3, "HSE06": 1.5, "DD-PBE0": 0.8, "HISS": -0.3, "HSE06, relaxed": 1.5}, "range_in_decades": 2.5, "H's_rate_over_D's": 1.8}}}, {"hop": "from H on metal to a hydroxyl", "saddles_on_the_way": 2, "H_moves_Å": [1.92], "film's_change": {"furthest_move": "Ga by 1.24 Å", "move_over_0.5_Å": "2 Ga and 2 O", "bonds_broken": "2 Ga–O", "bonds_made": "3 Ga–O and 3 Zn–O"}, "saddle": {"its_unstable_mode_moves_most": "H", "hydrogen": [{"nearest_O_Å": 1.454, "its_metals": "Ga at 1.99 Å (3 O)", "Bader_charge_e": 0.01}], "atoms_within_3.5_Å_of_the_moving_H_xyz": "H 0.00 0.00 0.00; O 0.64 0.61 1.15; Ga -1.85 -0.09 -0.73; Ga 0.53 -1.13 -2.14; Ga 1.16 2.09 -0.75; Zn 0.25 -0.85 2.54; O -2.56 0.70 0.78; Ga -0.18 2.30 1.87; O -0.12 3.00 0.15; O 2.31 -0.59 -2.12; O 0.61 1.95 -2.46; Zn 2.69 0.97 1.52; O -2.35 1.03 -2.13; O 2.83 1.89 -0.20; O -2.47 -2.12 1.16", "imaginary_wavenumber_cm⁻¹": 1344}, "end": {"hydrogen_is": "a hydroxyl", "hydrogen": [{"nearest_O_Å": 0.973, "next_O_Å": 2.71, "between_those_O_Å": 2.83, "nearest_O's_metals": "Ga at 2.02 Å (4 O), Zn at 2.07 Å (4 O), Zn at 2.11 Å (4 O)", "Bader_charge_e": 0.57}], "trapped_electrons": {"of_the_highest_filled_level": "Ga with 3 O has 12% (and gains 0.61 e), Ga with 3 O has 12% (and gains 0.64 e)", "closest_of_those_metals": "Ga–Ga at 2.63 Å, against 3.27 in the perfect film"}}, "end_over_the_start_eV": {"r²SCAN": 0.72, "HSE06": 0.71, "DD-PBE0": 0.75, "HISS": 0.9, "HSE06, relaxed": 0.71}, "barrier_eV": {"r²SCAN": 2.01, "HSE06": 2.09, "DD-PBE0": 2.2, "HISS": 2.45, "HSE06, relaxed": 2.09}, "barrier's_range_across_methods": {"eV": 0.45, "percent_of_their_mean": 21}, "zero-point_change_eV": -0.16, "rates": {"100 °C": {"prefactor_THz": 45000.0, "log10_of_the_rate_per_second": {"r²SCAN": -10.4, "HSE06": -11.5, "DD-PBE0": -13.1, "HISS": -16.5, "HSE06, relaxed": -11.5}, "range_in_decades": 6.0, "H's_rate_over_D's": 5.5}, "250 °C": {"prefactor_THz": 7900.0, "log10_of_the_rate_per_second": {"r²SCAN": -3.4, "HSE06": -4.2, "DD-PBE0": -5.3, "HISS": -7.7, "HSE06, relaxed": -4.2}, "range_in_decades": 4.3, "H's_rate_over_D's": 2.6}, "400 °C": {"prefactor_THz": 4100.0, "log10_of_the_rate_per_second": {"r²SCAN": 0.6, "HSE06": 0.0, "DD-PBE0": -0.9, "HISS": -2.7, "HSE06, relaxed": 0.0}, "range_in_decades": 3.3, "H's_rate_over_D's": 2.0}}, "notes": ["Its prefactor is unusually large, as the modes are much softer at the saddle. The harmonic rate may be too high, or another of its saddles may limit it."]}]}], "note_on_the_runs": "A run of rough relaxations has up to four, with the time of all and the steps of the longest.", "run_times": ["rough r²SCAN relaxations of a search, in our DFT code, 24 runs (162 atoms): 361 to 2,337 s each on 4 vCPUs (AMD EPYC, Intel Xeon).", "rough r²SCAN bands, with their saddles and descents, in our DFT code, 48 runs (162 atoms): 131 to 5,697 s each on 4 vCPUs (AMD EPYC, Intel Xeon).", "r²SCAN saddle search and single point, in our DFT code, 3 runs (162 atoms): 171 to 869 s each on 8 vCPUs (AMD EPYC, Intel Xeon).", "single points in HSE06, DD-PBE0, HISS, with the search for lower states, in our DFT code, 6 runs (162 atoms): 37 to 62 s each on one H100.", "HSE06 saddle search and single point, in our DFT code, 3 runs (162 atoms): 25 to 30 s each on one H100.", "r²SCAN relaxation and single point, in our DFT code, 3 runs (162 atoms): 139 to 532 s each on 8 vCPUs (AMD EPYC, Intel Xeon).", "HSE06 relaxation and single point, in our DFT code, 3 runs (162 atoms): 22 to 33 s each on one H100.", "the whole cell's rough r²SCAN force constants, by finite differences, in our DFT code, 4 runs (162 atoms): 159 to 181 s each on one H100.", "single point with r²SCAN, then the RPA, in our DFT code, 2 runs (162 atoms): 80 to 82 s each on one H100."]}